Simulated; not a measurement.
{"film": "amorphous In–Mg oxide (In:Mg = 5:1)", "defect": "one H in an oxygen vacancy", "series": "Single H atoms in oxygen vacancies in amorphous In–Mg oxide (In:Mg = 5:1), from site to site", "method": "Plane-wave PAW DFT in our DFT code, at the one k-point (¼, ¼, ¼) and at the film's own fixed lattice. r²SCAN found the structures, with the middle of a smooth cutoff at 330 eV in the searches and then at 540 eV. HSE06, DD-PBE0 and HISS are single points at those structures, at 510 eV. DD-PBE0 has 1/ε∞ = 0.254 of exact exchange, by the film's calculated ε∞, and HISS is a double range-separated hybrid. An even number of electrons was relaxed without spin, and then tested for a lower magnetic state in r²SCAN, but in the hybrids only at saddles with a narrow gap. \"HSE06, relaxed\" is no single point, but has each structure converged again in HSE06. At each charge DFT relaxed starting structures about the site, and for a full shell that stayed there a learned potential proposed more. The lowest form at the site was taken, which needn't be the lowest in the cell. Where hops were searched, it then settled, step by step, into any lower minimum that it reaches with its electrons kept, either over less than 0.2 eV or, if that minimum is no hop away, by a way no higher than its lowest hop. Values are for the settled form unless they say otherwise. Only forms with the H on metal were searched, and a hydroxyl beside trapped electrons may lie lower, as one did by 1.1 eV in r²SCAN in a cell of amorphous SnO₂. Further electrons count as the defect's if a metal within 4.2 Å of the H has a good share of them, so their trap may be a new bond beside it. Some starts at −1 moved metals, an O or the H by 1 to 3 Å to make room for one, and how fast such a form arises is unknown. The learned potential followed up only the first round of those starts, and only where that gave a new or lower form. A hop moves an O or H by over 1.5 Å to another site, or changes what an H is bonded to. It keeps any trapped electrons at every minimum and saddle on its way, and in r²SCAN has a barrier back of at least 0.15 eV. Its barrier is r²SCAN's highest saddle over the start, with no zero-point energy or correction for images. Where it has several, those within 0.1 eV of that one were tested too, and some lower ones, as where its prefactor is large. Its rate adds the waiting time over any of them that lengthens the wait by a quarter or more in some method. An untested one may still be the slowest. A rate is along that one way, and counts no time in any minimum but the start. A hop's end may fall further. A single hop may be undone, so these aren't the activation energies of diffusion. Climbing-image nudged elastic bands (NEBs) ran towards the likeliest neighbouring minima. A saddle was sought at each hump, and any that converged was relaxed down both sides, until saddles, or NEBs with no hump, joined the two ends, or a few rounds had run. The lowest hops found are given, with each sort of end in turn. Rates are from harmonic transition-state theory with quantum modes and no thermal expansion, times Skodje and Truhlar's tunnelling factor for a parabolic barrier. A prefactor is one saddle's rate divided by exp(−barrier/kT), so it includes the zero-point energy, which the barrier leaves out. Every method's rate has r²SCAN's prefactor, in which any other mode within 15 cm⁻¹ of zero counts as 15. The modes are the whole cell's, at the lower cutoff. Structures and charges are r²SCAN's. A metal counts as bonded to O and to H within 2.65 and 2.45 Å for In and 2.65 and 2.45 Å for Mg. A bond to O is broken or made if it passes that by 0.15 Å on both sides. Coordinates are in Å from the O, the vacant site, the H or the middle of two H.", "film's_making": "The film is modelled by 6 cubic and periodic cells of 145 atoms, with no surface and no hydrogen of their own. They're fully oxidised (In at +3, Mg at +2), so no cation dopes them, and they have no carriers. A learned potential cooled each from a melt, at 30 K/ps from 1,900 to 700 K, at no pressure. Its cations began mixed at random, and cells so small can't show whether they would separate. 2 more of this film's cells were dropped for beginning to crystallise. r²SCAN relaxed the cells to zero pressure, though a cube keeps a shear stress, mostly of 1 to 2 GPa, and aged them: it put a vacancy (neutral, and +2) or a proton at each O, or a hydride beside each metal atom, relaxed, undid that and relaxed again, and kept forms that were over 0.04 eV lower with no O–O or metal–metal bond. A wider search can still find lower ones. A sputtered or ALD film isn't made so, and its structure may differ.", "known_errors": "A random sample of defects was repeated, across some tens of amorphous oxides of In or Sn with various other cations. At the same structures, 55 r²SCAN barriers differed in VASP by 0.04 eV (root mean square; 5% of their mean). Against the RPA at the same structures, 227 barriers differed by 14% of their mean in r²SCAN, 8% in HSE06, 7% in DD-PBE0 and 18% in HISS (root mean squares). On average r²SCAN's were 7% lower, and HISS's 7% higher. The following tests are of the same methods in amorphous In–Ga–Zn oxides, and not in this film. At 34 sites r²SCAN's search was repeated with twice the effort and another seed. Of their 50 lowest barriers, 37 stayed within 0.05 eV. The rest moved by a median of 24%, and three several-fold, mostly as the defect began in another form. At the full cutoff and with opposite finite differences, 12 hops' r²SCAN prefactors moved by 0.08 of a decade (root mean square; 20%), but the harmonic approximation itself wasn't tested. Converged again in cells eight times as large, in r²SCAN at the lower cutoff, 61 barriers moved by 0.10 eV (root mean square; 12% of their mean), and most where the defect rearranges the film widely. Nine more had saddles whose filled level lay over r²SCAN's conduction edge or within 0.3 eV of it, and at least four of those ionised. Even with their electrons kept at the defect, the nine fell by 25% on average (17% in HSE06 at those structures), and two by over 75%.", "lab_check": "Nothing that this method gives for defects in this film has been checked against measurements. Against six measured amorphous oxides with Sn or Mg, HSE06's gaps were on average 31% too narrow, and HISS's and DD-PBE0's 12 and 15% off (root mean squares). What follows is of the same method in oxides of In, Ga and Zn alone. We found no measured barrier or rate that is known to be this defect's, so these values are unchecked. Models of films' anneals and transistors' drift that were built on like calculations have missed their tests against measurements.", "cell": {"atoms": "In50 Mg10 O85", "side_Å": 12.35, "film's_density_g/cm³": 6.47}, "site": "cell 6, site 110 (In3Mg), an O that was chosen at random, apart from its cell's others", "charges": [{"charge": "+1", "start": {"vacant_O_site_in_the_perfect_film": {"its_metals_(and_how_many_O_each_has)": "Mg at 2.05 Å (5 O), In at 2.13 Å (5 O), In at 2.19 Å (6 O), In at 2.21 Å (6 O)", "Bader_charge_e": -1.36, "electron's_potential_energy_over_the_mean_at_O_eV": 0.32}, "hydrogen_is": "H on metal", "hydrogen": [{"nearest_O_Å": 2.565, "its_metals": "In at 2.05 Å (4 O), In at 2.16 Å (5 O)", "Bader_charge_e": -0.5}]}, "search": "98 relaxations at neighbouring places, 15 NEBs and 23 saddles", "ionising": "It can give electrons to the conduction band, as it becomes a hydroxyl. In r²SCAN the lowest such way found has its top 1.31 eV over the start. That is only an upper bound, and has no rate, since the band lies well over its true edge at this k-point.", "hops": [{"hop": "H moves among the metals", "saddles_on_the_way": 1, "H_moves_Å": [2.26], "film's_change": {"furthest_move": "O by 1.38 Å", "move_over_0.5_Å": "1 O", "bonds_broken": "3 In–O", "bonds_made": "2 In–O"}, "saddle": {"its_unstable_mode_moves_most": "H", "hydrogen": [{"nearest_O_Å": 2.462, "its_metals": "In at 1.73 Å (3 O), In at 2.43 Å (5 O)", "Bader_charge_e": -0.36}], "atoms_within_3.5_Å_of_the_moving_H_xyz": "H 0.00 0.00 0.00; In -1.64 0.20 -0.53; In 1.84 -1.58 -0.20; O 0.78 -1.15 -2.03; O 2.42 0.38 -0.35; In 1.16 0.93 -2.06; O -1.61 2.12 0.26; In 0.21 2.67 1.09; O 0.34 -2.83 0.65; O -2.53 -1.31 0.67; O 0.76 2.75 -1.05; O -0.01 -1.11 3.02", "imaginary_wavenumber_cm⁻¹": 114}, "end": {"hydrogen_is": "H on metal", "hydrogen": [{"nearest_O_Å": 2.015, "its_metals": "In at 1.70 Å (3 O), In at 2.40 Å (5 O), In at 2.42 Å (5 O)", "Bader_charge_e": -0.35}]}, "end_over_the_start_eV": {"r²SCAN": 0.47, "HSE06": 0.44, "DD-PBE0": 0.43, "HISS": 0.41, "HSE06, relaxed": 0.45}, "barrier_eV": {"r²SCAN": 0.63, "HSE06": 0.64, "DD-PBE0": 0.63, "HISS": 0.65, "HSE06, relaxed": 0.64}, "barrier's_range_across_methods": {"eV": 0.01, "percent_of_their_mean": 2}, "zero-point_change_eV": 0.01, "rates": {"100 °C": {"prefactor_THz": 2.7, "log10_of_the_rate_per_second": {"r²SCAN": 3.9, "HSE06": 3.9, "DD-PBE0": 3.9, "HISS": 3.7, "HSE06, relaxed": 3.8}, "range_in_decades": 0.2, "H's_rate_over_D's": 0.8}, "250 °C": {"prefactor_THz": 3.5, "log10_of_the_rate_per_second": {"r²SCAN": 6.4, "HSE06": 6.4, "DD-PBE0": 6.4, "HISS": 6.3, "HSE06, relaxed": 6.4}, "range_in_decades": 0.1, "H's_rate_over_D's": 0.9}, "400 °C": {"prefactor_THz": 4.1, "log10_of_the_rate_per_second": {"r²SCAN": 7.9, "HSE06": 7.9, "DD-PBE0": 7.9, "HISS": 7.8, "HSE06, relaxed": 7.8}, "range_in_decades": 0.1, "H's_rate_over_D's": 0.9}}}]}], "note_on_the_runs": "A run of rough relaxations has up to four, with the time of all and the steps of the longest.", "run_times": ["rough r²SCAN relaxations of a search, in our DFT code, 36 runs (145 atoms): 343 to 2,811 s each on 4 vCPUs (AMD EPYC, Intel Xeon).", "rough r²SCAN bands, with their saddles and descents, in our DFT code, 15 runs (145 atoms): 230 to 3,703 s each on 4 vCPUs (AMD EPYC, Intel Xeon).", "r²SCAN saddle search and single point, in our DFT code, 2 runs (145 atoms): 220 to 341 s each on 8 vCPUs (AMD EPYC).", "single points in HSE06, DD-PBE0, HISS, with the search for lower states, in our DFT code, 2 runs (145 atoms): 35 to 36 s each on one H100.", "HSE06 saddle search and single point, in our DFT code (145 atoms): 33 s on one H100.", "r²SCAN relaxation and single point, in our DFT code (145 atoms): 184 s on 8 vCPUs (AMD EPYC).", "HSE06 relaxation and single point, in our DFT code (145 atoms): 25 s on one H100.", "the whole cell's rough r²SCAN force constants, by finite differences, in our DFT code, 2 runs (145 atoms): 127 to 207 s each on one H100."]}